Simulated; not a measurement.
{"series": "Ordered monolayers: R = 11-hydroxyundecyl; bare rutile TiO₂(110); 3.49 molecules per nm²", "what_changes": "the head", "about": "These values are gathered from the members' own records, and the series may have further members that aren't given here. A pair of members is compared in the methods that have both. The methods disagree on it if two put it in opposite orders, each by more than any stated margin, and it's otherwise too close to tell if one is within that margin. Signs are counted likewise. A percentage is null where the mean size is within the margin. Agreement between methods doesn't show that they're right.", "quantities": [{"quantity": "the energy of the equation, per molecule, in eV", "methods_and_checks": ["Plane-wave PAW DFT in VASP 6.6.1, at 0 K with no vibrations. rev-vdW-DF2 relaxed the structures, and r²SCAN+rVV10, optB88-vdW and BEEF-vdW are single points on those. These calculations missed our marks against measured monolayers, as their changes of work function are off by 69 to 87%, mostly too negative, and their energies are unchecked. A second, harder search of 55 random layers found a packing over 0.1 eV lower for 3 of them, by up to 0.3 eV (16%). It moved their changes of work function, which depend strongly on the packing, by about 0.14 eV (12%) on average, and by up to 1.6 eV."], "members": [{"member": "R–COOH → RCOO* + H*", "rev-vdW-DF2": -2.55, "r²SCAN+rVV10": -2.75, "optB88-vdW": -3.05, "BEEF-vdW": -1.98}, {"member": "R–PO(OH)₂ → RPO₃H* + H*", "note": "Protons moved as it relaxed. In each cell the molecules have given 1 to the face, where by the equation they give 2. The values are of the relaxed structure.", "rev-vdW-DF2": -3.35, "r²SCAN+rVV10": -3.63, "optB88-vdW": -3.89, "BEEF-vdW": -2.52}, {"member": "R–SH → RS* + H*", "note": "Protons moved as it relaxed. In each cell the molecules have given 1 to the face, where by the equation they give 2. The values are of the relaxed structure.", "rev-vdW-DF2": -1.78, "r²SCAN+rVV10": -1.95, "optB88-vdW": -2.27, "BEEF-vdW": -1.03}], "agreement": {"margin": 0.1, "all methods": {"on_each_member's_sign": {"agree": 3, "disagree": 0}, "on_each_pair's_order": {"agree": 3, "disagree": 0}}, "r²SCAN+rVV10 against rev-vdW-DF2": {"on_each_member's_sign": {"agree": 3, "disagree": 0}, "on_each_pair's_order": {"agree": 3, "disagree": 0}, "mean_difference": -0.217, "mean_absolute_difference_as_percent_of_the_mean_size": 8.5, "mean_absolute_difference_in_changes_between_members_as_percent_of_their_mean_size": 7.0}, "optB88-vdW against rev-vdW-DF2": {"on_each_member's_sign": {"agree": 3, "disagree": 0}, "on_each_pair's_order": {"agree": 3, "disagree": 0}, "mean_difference": -0.51, "mean_absolute_difference_as_percent_of_the_mean_size": 19.9, "mean_absolute_difference_in_changes_between_members_as_percent_of_their_mean_size": 3.2}, "BEEF-vdW against rev-vdW-DF2": {"on_each_member's_sign": {"agree": 3, "disagree": 0}, "on_each_pair's_order": {"agree": 3, "disagree": 0}, "mean_difference": 0.717, "mean_absolute_difference_as_percent_of_the_mean_size": 28.0, "mean_absolute_difference_in_changes_between_members_as_percent_of_their_mean_size": 16.6}}}, {"quantity": "the change of work function, in eV", "methods_and_checks": ["Plane-wave PAW DFT in VASP 6.6.1, at 0 K with no vibrations. rev-vdW-DF2 relaxed the structures, and r²SCAN+rVV10, optB88-vdW and BEEF-vdW are single points on those. These calculations missed our marks against measured monolayers, as their changes of work function are off by 69 to 87%, mostly too negative, and their energies are unchecked. A second, harder search of 55 random layers found a packing over 0.1 eV lower for 3 of them, by up to 0.3 eV (16%). It moved their changes of work function, which depend strongly on the packing, by about 0.14 eV (12%) on average, and by up to 1.6 eV."], "members": [{"member": "R–COOH → RCOO* + H*", "rev-vdW-DF2": -1.02, "r²SCAN+rVV10": -1.03, "optB88-vdW": -1.01, "BEEF-vdW": -0.91}, {"member": "R–PO(OH)₂ → RPO₃H* + H*", "note": "Protons moved as it relaxed. In each cell the molecules have given 1 to the face, where by the equation they give 2. The values are of the relaxed structure.", "rev-vdW-DF2": -1.62, "r²SCAN+rVV10": -1.64, "optB88-vdW": -1.62, "BEEF-vdW": -1.56}, {"member": "R–SH → RS* + H*", "note": "Protons moved as it relaxed. In each cell the molecules have given 1 to the face, where by the equation they give 2. The values are of the relaxed structure.", "rev-vdW-DF2": -1.36, "r²SCAN+rVV10": -1.34, "optB88-vdW": -1.36, "BEEF-vdW": -1.29}], "agreement": {"margin": 0.3, "all methods": {"on_each_member's_sign": {"agree": 3, "disagree": 0}, "on_each_pair's_order": {"agree": 2, "disagree": 0, "too_close_to_tell": 1}}, "r²SCAN+rVV10 against rev-vdW-DF2": {"on_each_member's_sign": {"agree": 3, "disagree": 0}, "on_each_pair's_order": {"agree": 2, "disagree": 0, "too_close_to_tell": 1}, "mean_difference": -0.00333, "mean_absolute_difference_as_percent_of_the_mean_size": 1.2, "mean_absolute_difference_in_changes_between_members_as_percent_of_their_mean_size": 6.7}, "optB88-vdW against rev-vdW-DF2": {"on_each_member's_sign": {"agree": 3, "disagree": 0}, "on_each_pair's_order": {"agree": 2, "disagree": 0, "too_close_to_tell": 1}, "mean_difference": 0.00333, "mean_absolute_difference_as_percent_of_the_mean_size": 0.3, "mean_absolute_difference_in_changes_between_members_as_percent_of_their_mean_size": 1.7}, "BEEF-vdW against rev-vdW-DF2": {"on_each_member's_sign": {"agree": 3, "disagree": 0}, "on_each_pair's_order": {"agree": 2, "disagree": 0, "too_close_to_tell": 1}, "mean_difference": 0.08, "mean_absolute_difference_as_percent_of_the_mean_size": 6.0, "mean_absolute_difference_in_changes_between_members_as_percent_of_their_mean_size": 8.3}}}]}